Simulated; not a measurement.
{"formula": "AgH4F5", "space_group": "I4_1/a", "property": "Bader charges", "method": {"name": "r²SCAN, with Bader's analysis of the density", "program": "our DFT code", "known_error": "In our tests on over 100 crystals, our DFT code's and VASP's mean charges of an element differed by 0.01 e in the median, and by about 0.3 e at most, in perchlorates, where our DFT code's match a calculation with all the electrons."}, "notes": ["A Bader charge is not an oxidation state: in a salt it's usually smaller, and in an alloy it also counts how the atoms share the space.", "Our own script averages the atoms' charges, and gives any maximum of the density on a bond between two like atoms of a non-metal or metalloid to those atoms.", "The remaining notes are on the crystal's structure and ground state.", "r²SCAN puts Cu's and Ag's filled d levels too high, so such a compound's gap is typically 1 to 2 eV too narrow, and can close."], "values": {"mean_charges_e": {"Ag": 0.85, "H": 0.75, "F": -0.77}, "mean_basin_volumes_Å3": {"Ag": 19.7, "H": 0.9, "F": 16.1}}, "structure": {"origin_choice": 2, "cell": {"a": 5.989, "c": 12.173}, "sites": [["Ag", "4a", 0, 0.25, 0.125], ["H", "16f", 0.1237, 0.0874, 0.6898], ["F", "4b", 0, 0.25, 0.625], ["F", "16f", 0.2115, 0.4813, 0.2679]], "relaxed_in": "r²SCAN", "starting_structure": "a guess, made by putting other elements into another crystal's structure, and relaxing or resizing it with learned potentials"}, "ground_state": {"method": "r²SCAN", "program": "our DFT code", "energy_above_hull_meV_per_atom": 1, "magnetic_order": "none"}, "notes_on_the_results": {"notes": ["The basins leave out 5% of the cell, where the density is under 0.001 electrons per bohr³."]}, "run_times": {"this_property": ["Our DFT code, r²SCAN single point with Bader charges (20 atoms, 200 k-points): 17 s on 4 vCPUs (Intel Xeon)."]}}